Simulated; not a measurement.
{"series": "Adsorption of the compounds MCl4 on α-cristobalite SiO₂(101) with 4.9 Si–H per nm²", "what_changes": "the central atom M", "about": "These values are gathered from the members' own records, and the series may have further members that aren't given here. A pair of members is compared in the methods that have both. The methods disagree on it if two put it in opposite orders, each by more than any stated margin, and it's otherwise too close to tell if one is within that margin. Signs are counted likewise. A percentage is null where the mean size is within the margin. Agreement between methods doesn't show that they're right.", "quantities": [{"quantity": "adsorption energy, in eV", "methods_and_checks": ["Plane-wave PAW DFT, with one adsorbate in a periodic slab's cell. A learned potential proposed the poses, r²SCAN+rVV10 relaxed the best, and the other functionals took its lowest structure, which they relaxed again on metals and left as it was elsewhere, so another form may be lower in them. Each value is for the lowest structure found in which the adsorbate stays whole, counted from the clean slab and the free adsorbate, and is negative for binding. A member that reacted in every start, or in effect in its lowest structure, is missing. Reactions weren't searched for and no barrier was calculated, so a member with no remark on a lower product may be only metastable too. Members can also differ in their cell, as each one's coverage shows, and unlike surfaces in their slab's thickness and in how fully they're ended."], "members": [{"member": "SiCl4", "note": "0.6 per nm²; no bond to the surface; its class is unchecked against measurements", "r²SCAN+rVV10": -0.32, "rev-vdW-DF2": -0.28, "RPBE-D3": -0.32, "HSE06-D3": -0.43, "ωB97M-V": -0.37}, {"member": "ZrCl4", "note": "0.6 per nm²; Zr bonded to the surface's O at 2.73 Å; its class is unchecked against measurements", "r²SCAN+rVV10": -0.4, "rev-vdW-DF2": -0.27, "RPBE-D3": -0.3, "HSE06-D3": -0.53, "ωB97M-V": -0.48}, {"member": "HfCl4", "note": "0.6 per nm²; no bond to the surface; its class is unchecked against measurements", "r²SCAN+rVV10": -0.39, "rev-vdW-DF2": -0.33, "RPBE-D3": -0.42, "HSE06-D3": -0.55, "ωB97M-V": -0.45}], "agreement": {"margin": 0.05, "all methods": {"on_each_member's_sign": {"agree": 3, "disagree": 0}, "on_each_pair's_order": {"agree": 0, "disagree": 0, "too_close_to_tell": 3}}, "rev-vdW-DF2 against r²SCAN+rVV10": {"on_each_member's_sign": {"agree": 3, "disagree": 0}, "on_each_pair's_order": {"agree": 0, "disagree": 0, "too_close_to_tell": 3}, "mean_difference": 0.0767, "mean_absolute_difference_as_percent_of_the_mean_size": 20.7, "mean_absolute_difference_in_changes_between_members_as_percent_of_their_mean_size": 112.5}, "RPBE-D3 against r²SCAN+rVV10": {"on_each_member's_sign": {"agree": 3, "disagree": 0}, "on_each_pair's_order": {"agree": 1, "disagree": 0, "too_close_to_tell": 2}, "mean_difference": 0.0233, "mean_absolute_difference_as_percent_of_the_mean_size": 11.7, "mean_absolute_difference_in_changes_between_members_as_percent_of_their_mean_size": 162.5}, "HSE06-D3 against r²SCAN+rVV10": {"on_each_member's_sign": {"agree": 3, "disagree": 0}, "on_each_pair's_order": {"agree": 2, "disagree": 0, "too_close_to_tell": 1}, "mean_difference": -0.133, "mean_absolute_difference_as_percent_of_the_mean_size": 36.0, "mean_absolute_difference_in_changes_between_members_as_percent_of_their_mean_size": 62.5}, "ωB97M-V against r²SCAN+rVV10": {"on_each_member's_sign": {"agree": 3, "disagree": 0}, "on_each_pair's_order": {"agree": 2, "disagree": 0, "too_close_to_tell": 1}, "mean_difference": -0.0633, "mean_absolute_difference_as_percent_of_the_mean_size": 17.1, "mean_absolute_difference_in_changes_between_members_as_percent_of_their_mean_size": 37.5}}}]}